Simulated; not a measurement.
{"material": "P4/mmm MnPt(110) on R3m Sb₂TeSe₂(0001)", "family": "metals on semiconductors and insulators", "design": {"substrate": "Sb2TeSe2", "film": "MnPt", "fit": 1}, "method": "One abrupt interface between two stoichiometric slabs in vacuum, at 0 K, with the film strained to the substrate. Indices are on the axes of each space group's standard setting. Each crystal was relaxed beforehand in r²SCAN+rVV10 in VASP. The learned potential PET-MAD ranked its faces and endings, and with D3 chose the arrangement, and but for magnetic metals and some other magnets set the film's thinning and inner displacements and each slab's far face, which DFT holds as they are. r²SCAN+rVV10 in our DFT code (PAW, 480 eV, dipole correction) relaxed up to 6 Å on each side of the interface, and the same atoms of each slab alone, for up to three pairs of endings. The values are those of the pair with the highest work of separation less the cost of its two cuts, which is the potential's less what the bare slabs gain in DFT. Band edges are those of the unstrained bulk crystals in HSE06, plus any spin–orbit shift, lined up by the atoms' potentials in each slab's middle, and followed to the interface along any field there. The spin–orbit shifts of Sb₂TeSe₂ are HSE06's own, on that build. They're how far the whole zone's edges move, against the mean potential, when the coupling is turned on. A bare slab's levels follow its field only until a band edge reaches the Fermi level, but the dipole follows it all the way, as the joined cell's levels do.", "check_against_measurements": {"summary": "The barriers were compared with published measurements on 249 pairs, whatever face was measured and with a pair's two barriers related by its measured gap, and were 0.45 eV off for electrons and 0.53 for holes (root mean square), with the largest misses on wide gaps. Their differences between two substrates under one metal beat predicting none, though for electrons only narrowly without the gaps of over 5 eV, but those between two metals on one substrate didn't: they were 0.44 eV off against 0.38, though 70% of those measured at 0.2 eV or more had the right sign. The works were compared with those of 62 pairs, mostly from liquid drops on ceramics or glass and then raised by 28% (the median by which the solid metals' calculated surface energies exceed their liquids' measured surface tensions), and were 0.76 J/m² too high on average, most of all on nitrides, SiC and diamond, and their differences were worse than predicting none (1.04 against 0.54 J/m²). The dipole is unchecked. Where two metals' barriers were calculated to differ by 0.65 eV or more, the measured difference was typically a third of that, so a ranking of metals is the calculation's, and may not hold in real contacts. The 25 electron barriers that were calculated at 0.6 eV or less, with 1.5 eV or more for holes, were 0.5 eV too low on average. About a fifth of the library was added after this comparison: most of its magnets, ordered alloys and semimetals, every crystal of over 24 atoms, and those with Pr, Nd or a noble gas. Eleven electron barriers with those metals, seven of them Cr's, were then 0.77 eV off, or 0.43 without Cr on BN, which was 2.2 eV too low. Three more were stopped unfinished.", "properties": {"electron barrier": {"bar": "missed, with an error in a change of substrate of 0.63 eV, against a bar of 0.40 and 1.31 for predicting no change", "least_change_taken_as_resolved": "0.65 eV"}, "hole barrier": {"bar": "missed, with an error in a change of substrate of 0.80 eV, against a bar of 0.40 and 1.71 for predicting no change", "least_change_taken_as_resolved": "0.8 eV"}}, "failed": {"a barrier's change between two metals on one substrate": "an error of 0.44 eV, against a bar of 0.40 and 0.38 for predicting no change", "work of separation": "an error in a change of 1.04 J/m², against a bar of 0.45 and 0.54 for predicting no change"}}, "known_limit": "Against measurements of liquid metals on crystals with a gap, this method's works of separation did worse than predicting no change. They are those of ideal, clean faces, and can be many times the measured ones, above all on diamond, SiC and nitrides. Our DFT code often warns that a k-mesh, which is shifted off Γ, lacks the crystal's symmetry. For 107 bulk crystals with that warning, the HSE06 gaps were within 0.1 eV of VASP's. Its effect on the slabs is untested.", "warnings": ["r²SCAN often makes a magnetic metal's moments too large, as it may MnPt's.", "Nothing tests how far the two crystals would react in time, or whether this interface could be grown. Other faces, endings or oxygen contents can give very different values."], "caution": "Some of these results are doubtful; see the notes after them.", "substrate": {"formula": "Sb2TeSe2", "space_group": "R3m", "lattice_lengths_A": [4.113, 4.113, 29.757], "face": "(0001)", "cells_in_the_ending": 1, "outer_planes_before_relaxing": "Te, Sb at 1.8 Å", "on_the_relaxed_bare_face": "each element's outermost atom lies at a depth of 0.0 Å for Te, 1.8 Å for Sb and 3.6 Å for Se", "hse06_gap_eV": 0.33, "r2scan_rvv10_gap_without_spin_orbit_coupling_eV": 0.57, "spin_orbit_coupling_included": true, "bare_ionisation_energy_eV": null, "bare_electron_affinity_eV": null}, "film": {"formula": "MnPt", "space_group": "P4/mmm", "lattice_lengths_A": [2.826, 2.826, 3.649], "face": "(110)", "cells_in_the_ending": 1, "outer_planes_before_relaxing": "MnPt, MnPt at 2.0 Å", "on_the_relaxed_bare_face": "each element's outermost atom lies at a depth of 0.0 Å for Mn and 0.2 Å for Pt", "note": "The lattice lengths are the unstrained crystal's, and the bare levels the strained film's.", "bare_work_function_eV": 4.53}, "fit": "2 cells of MnPt(110) on 2 of Sb₂TeSe₂(0001), with [1-10] along [1-210], in 29.3 Å² and 54 atoms; the film is strained by +2.9% and −2.4% in the plane and −0.3% along its normal", "values": {"electron_barrier_eV": null, "hole_barrier_eV": null, "work_of_separation_J_per_m2": 1.22, "shortest_distance_across_A": 2.62, "interface_dipole_eV": null}, "standard_errors": {"electron_barrier_eV": null, "hole_barrier_eV": null, "interface_dipole_eV": null}, "definitions": {"electron_barrier_eV": "The substrate's conduction edge less the Fermi level.", "hole_barrier_eV": "The Fermi level less the substrate's valence edge.", "work_of_separation_J_per_m2": "The energy to part the interface into two relaxed slabs, with the film still strained.", "shortest_distance_across_A": "The shortest distance between an atom of the substrate and one of the film.", "interface_dipole_eV": "How far joining raises the film's levels against the substrate's, from where a common vacuum level puts them.", "standard_errors": "Rough allowances for tied endings, a field in a slab, charge in r²SCAN's bands or a semimetal's gap on the k-mesh. They aren't statistical, and leave out the method's own error."}, "search": ["the learned potential PET-MAD, with D3's dispersion, relaxed 32 placings, and has a work of separation of 1.88 J/m² for this one", "Sb₂TeSe₂ ends, before relaxing and in one cell of its face, in Te, Sb at 1.8 Å", "MnPt ends, before relaxing and in one cell of its face, in MnPt, MnPt at 2.0 Å", "MnPt's (110) is (100) on the fcc-like axes that are often used for it", "the potential has no spin, and was given V in place of Mn", "in the search, magnetic MnPt kept its bulk's structure throughout"], "other_endings": [], "bonding": "shortest distance across 2.62 Å (Mn–Te, the film's atom first); contacts within 1.17 times their covalent radii and 0.7 Å of both atoms' shortest: Mn–Te 13.6 per nm² at 2.62–2.73 Å, Pt–Te 13.6 per nm² at 2.78–2.94 Å", "magnetism": ["bulk MnPt is antiferromagnetic, with 4.0 µB on Mn, which came lowest from 6 collinear starts in VASP's r²SCAN before it was relaxed, by 72 meV for each magnetic atom; longer and non-collinear orders weren't tried, and the real crystal's may differ", "in our DFT code's spheres, which differ from VASP's, its magnetic atoms nearest the interface have 3.8 to 3.9 µB on Mn, against 4.3 µB on Mn at the bare face; inside the slab they have 4.0 µB on Mn", "MnPt's cells are counted as magnetic ones, and its slab's moments needn't cancel", "with spins started as in the bulk, the joined cell has −0.9 µB, and its parts 0.0"], "moments_of_the_structures_atoms_bohr_magnetons": [0.0, -0.0, 0.0, -0.0, 0.0, -0.0, 0.0, -0.0, -0.0, -0.0, 0.01, 0.0, 0.01, -0.02, -0.08, 0.0, -0.0, 0.0, -0.0, 0.0, -0.0, -0.0, 0.0, 0.0, 0.0, -0.01, -0.0, -0.0, 0.01, -0.07, -0.02, -4.23, 4.02, -0.03, 0.02, -4.04, 4.03, -0.01, 0.03, -4.0, 3.92, 0.04, -0.02, -4.23, 4.02, -0.03, 0.02, -4.04, 4.03, -0.01, 0.03, -3.99, 3.84, 0.01], "structure": {"cell_A": [[4.113, 0.0, 0.0], [0.0, 7.125, 0.0], [0.0, 0.0, 53.76]], "symbols": "Se Sb Se Sb Te Se Sb Se Sb Te Se Sb Se Sb Te Se Sb Se Sb Te Se Sb Se Sb Te Se Sb Se Sb Te Pt Mn Mn Pt Pt Mn Mn Pt Pt Mn Mn Pt Pt Mn Mn Pt Pt Mn Mn Pt Pt Mn Mn Pt", "substrate_atoms": 30, "positions_from_the_learned_potential_A": [[0.01, 2.37, 7.03], [2.06, 3.56, 8.53], [2.06, 1.19, 10.36], [0.0, 2.37, 12.2], [0.0, 0.0, 13.97], [2.06, 1.19, 16.96], [4.11, 2.37, 18.47], [0.0, 0.0, 20.28], [2.06, 1.19, 22.12], [0.0, 2.37, 23.89], [0.0, 0.0, 26.88], [2.06, 1.19, 28.39], [0.01, 2.37, 30.28], [2.12, 6.64, 32.53], [0.07, 5.11, 34.87], [2.06, 5.94, 7.03], [0.0, 7.12, 8.53], [0.01, 4.75, 10.36], [2.06, 5.94, 12.2], [2.06, 3.56, 13.97], [0.0, 4.75, 16.96], [2.06, 5.94, 18.47], [2.06, 3.56, 20.28], [0.0, 4.75, 22.12], [2.06, 5.94, 23.89], [2.06, 3.56, 26.88], [4.11, 4.75, 28.39], [2.05, 5.94, 30.04], [2.07, 2.33, 32.26], [0.03, 1.57, 34.8], [0.05, 1.55, 46.73], [2.11, 6.89, 46.73], [0.05, 6.89, 44.74], [2.11, 1.55, 44.74], [0.05, 1.55, 42.75], [2.11, 6.89, 42.75], [0.05, 6.89, 40.76], [2.11, 1.55, 40.76], [0.05, 1.55, 38.76], [2.11, 6.89, 38.76], [0.05, 6.89, 36.77], [2.11, 1.55, 36.77], [0.05, 5.11, 46.73], [2.11, 3.33, 46.73], [0.05, 3.33, 44.74], [2.11, 5.11, 44.74], [0.05, 5.11, 42.75], [2.11, 3.33, 42.75], [0.05, 3.33, 40.76], [2.11, 5.11, 40.76], [0.05, 5.11, 38.76], [2.11, 3.33, 38.76], [0.05, 3.33, 36.77], [2.11, 5.11, 36.77]], "relaxed_positions_A": [[0.01, 2.37, 7.03], [2.06, 3.56, 8.53], [2.06, 1.19, 10.36], [0.0, 2.37, 12.2], [0.0, 0.0, 13.97], [2.06, 1.19, 16.96], [4.11, 2.37, 18.47], [0.0, 0.0, 20.28], [2.06, 1.19, 22.12], [0.0, 2.37, 23.89], [0.0, 0.0, 26.88], [2.06, 1.19, 28.39], [0.01, 2.37, 30.33], [2.1, 6.72, 32.55], [0.06, 5.05, 34.84], [2.06, 5.94, 7.03], [0.0, 7.12, 8.53], [0.01, 4.75, 10.36], [2.06, 5.94, 12.2], [2.06, 3.56, 13.97], [0.0, 4.75, 16.96], [2.06, 5.94, 18.47], [2.06, 3.56, 20.28], [0.0, 4.75, 22.12], [2.06, 5.94, 23.89], [2.06, 3.56, 26.88], [4.11, 4.75, 28.39], [2.05, 5.93, 30.09], [2.07, 2.43, 32.24], [0.01, 1.56, 34.68], [0.05, 1.52, 46.71], [2.11, 6.86, 46.71], [0.05, 6.86, 44.72], [2.11, 1.52, 44.72], [0.05, 1.52, 42.73], [2.11, 6.86, 42.73], [0.05, 6.85, 40.73], [2.11, 1.51, 40.72], [0.05, 1.51, 38.75], [2.11, 6.86, 38.69], [0.05, 6.89, 36.73], [2.1, 1.53, 36.75], [0.05, 5.08, 46.71], [2.11, 3.3, 46.71], [0.05, 3.3, 44.72], [2.11, 5.08, 44.72], [0.05, 5.08, 42.73], [2.11, 3.3, 42.73], [0.05, 3.3, 40.73], [2.11, 5.08, 40.71], [0.05, 5.08, 38.73], [2.11, 3.3, 38.7], [0.05, 3.26, 36.76], [2.11, 5.07, 36.72]], "largest_force_eV_per_A": 0.047}, "notes_on_the_results": {"warnings": ["The slab of Sb₂TeSe₂ carries a field. The values are less sure for that.", "In the slab of Sb₂TeSe₂, the elements' potentials have shifted from the bulk's by amounts that differ by 0.32 eV, and their mean places its edges.", "Alone, the slab of Sb₂TeSe₂ has states deep in its gap, as a face that isn't fully reconstructed does. Its bare levels, the dipole and the work may therefore be far from a real surface's, and so may the line-up where the crystals hardly bond.", "Spin–orbit coupling may close or invert Sb₂TeSe₂'s gap, so its edges may be out by a few tenths of an eV.", "The joined cell has rearranged, moving an atom of Te in Sb₂TeSe₂ by 4.0 Å, and another search could end elsewhere.", "The comparison with measurements had no search of the whole zone, and took every spin–orbit shift from r²SCAN, so it doesn't test how the edges of Sb₂TeSe₂ are found here."], "why_null": "Values of bare_ionisation_energy_eV, bare_electron_affinity_eV, electron_barrier_eV, hole_barrier_eV and interface_dipole_eV that aren't known to be sound are left out."}, "run_times": ["structure search with the learned potential PET-MAD and D3 (54 atoms): 81 s on 16 vCPUs (AMD EPYC).", "r²SCAN+rVV10 potentials and edges of a bulk crystal in our DFT code (5 atoms): 6 s on 16 vCPUs (AMD EPYC).", "HSE06 band edges of a bulk crystal in our DFT code (5 atoms): 21 s on 16 vCPUs (Intel Xeon).", "r²SCAN+rVV10 relaxation of a slab in our DFT code, 3 runs (24 to 54 atoms): 64 to 511 s each on 16 vCPUs (Intel Xeon).", "r²SCAN+rVV10 single point of a slab in our DFT code, 3 runs (24 to 54 atoms): 62 to 512 s each on 16 vCPUs (Intel Xeon).", "HSE06 band edges of Sb₂TeSe₂, at listed points and over the zone, in our DFT code (5 atoms): 22 s on 16 vCPUs (Intel Xeon).", "HSE06 band edges of Sb₂TeSe₂ over the zone, without and with spin–orbit coupling, each started from r²SCAN, in our DFT code (5 atoms): 251 s on 16 vCPUs (Intel Xeon)."]}